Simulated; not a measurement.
{"formula": "Ra2AuInO4", "space_group": "P4/mmm", "property": "orbital make-up of the electronic states", "method": {"name": "r²SCAN, with Löwdin's projections of the states", "program": "our DFT code", "known_error": "In our tests on 61 crystals, our DFT code and VASP agreed within 0.05 eV on a centre and 1 point on a share nine times in ten, but another choice of orbitals often changes a share by 10 to 60% of itself, and typically moves a centre by 0.1 eV, or by 0.3 for an early metal's d and 0.7 for a metal's p."}, "notes": ["Our DFT code projects the states on free atoms' orbitals, made orthogonal by Löwdin's method, and our own script averages over energy, so counts and shares are approximate.", "A shell's centre is the mean energy of the middle 80% of its filled states, over all its element's atoms, and its marks are the means around their 10% and 90% points. Its count includes its share of the bonds, so a formally empty shell has one too.", "What a shell has below the lowest energy that is counted, as in the 2s bands of N, O and F, is left out, so its count can be short.", "Energies are from the valence-band top, and states are counted down to −12 eV, or −17 for In 5s. A shell may have gaps between its marks, so its centre is a mean and needn't be a level. Weight in a distant band can pull a mark far out, and the centre too.", "The shares of the highest filled and the lowest empty state are means over any states that are degenerate with them. Those within 0.3 eV can differ, since a flatter band nearby can outweigh that state.", "The empty d shell of Ra is projected on for the shares, and not for the counts.", "The d shell of Ra is wide enough to take in part of the neighbours' states, so its weight in the filled states can be too high.", "These states are calculated without spin–orbit coupling, which would split Au 5d and In 5p.", "The remaining notes are on the crystal's structure and ground state.", "Nearly all the compounds of Ra from which the hull is built are copies of like elements' compounds, so a missing competing phase is likelier than usual.", "The gap of an oxide of Zn, Cd, In or tetravalent Sn in r²SCAN is often half the real one."], "caution": "Some of these results are doubtful; see the notes after them.", "structure": {"cell": {"a": 4.221, "c": 8.567}, "sites": [["Ra", "2g", 0, 0, 0.2691], ["Au", "1c", 0.5, 0.5, 0], ["In", "1d", 0.5, 0.5, 0.5], ["O", "2e", 0, 0.5, 0.5], ["O", "2h", 0.5, 0.5, 0.234]], "relaxed_in": "r²SCAN", "starting_structure": "a guess, made by putting other elements into another crystal's structure, with its cell estimated from like compounds, by learned potentials and a fit to DFT's volumes"}, "values": {"filled_shells": {"Au 5d": {"electrons_per_atom": 9.4, "centre_eV": -3.19, "lower_mark_eV": -4.5, "upper_mark_eV": -1.0}, "In 5s": {"electrons_per_atom": 0.5, "centre_eV": -5.49, "lower_mark_eV": -7.0, "upper_mark_eV": -3.4}, "In 5p": {"electrons_per_atom": 0.7, "centre_eV": -3.71, "lower_mark_eV": -8.2, "upper_mark_eV": -1.6}, "O 2p": {"electrons_per_atom": 5.2, "centre_eV": -1.97, "lower_mark_eV": -4.8, "upper_mark_eV": -0.4}}, "shares_within_0.3_eV_of_the_valence_band_top_percent": {"O 2p": 71, "Au 5d": 23, "Ra 6d": 2, "the rest": 3}, "shares_within_0.3_eV_of_the_conduction_band_bottom_percent": {"In 5s": 29, "Au 5d": 14, "O 2p": 8, "Ra 6d": 1, "the rest": 48}, "shares_of_the_highest_filled_state_percent": {"O 2p": 73, "Au 5d": 23, "the rest": 3}, "shares_of_the_lowest_empty_state_percent": {"In 5s": 32, "Au 5d": 15, "O 2p": 3, "Ra 6d": 1, "the rest": 50}}, "ground_state": {"method": "r²SCAN", "program": "our DFT code", "energy_above_hull_meV_per_atom": 0, "magnetic_order": "none"}, "notes_on_the_results": {"notes": ["The rest of the states lies in shells that aren't named, such as most elements' outer s, or in no orbital, as between the atoms. At the conduction-band bottom it is so large that the named shells are a poor description. Most metals' empty p shells aren't projected on, so their neighbours' counts and shares take in part of that weight."]}, "run_times": {"this_property": ["Our DFT code, r²SCAN single point with density of states, 2 runs (8 atoms, 108 k-points, 1,183-point k-mesh for the density of states): 13 s each on 16 vCPUs (Intel Xeon).", "Of these, the runs added for the analysis of the shells (methods run: r²SCAN) used 3.5 vCPU-minutes.", "Of these, the runs added for the analysis of the band edges (methods run: r²SCAN) used 3.5 vCPU-minutes.", "A calculation may also rest on runs that weren't added for it."]}}